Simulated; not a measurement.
{"property": "local vibrational modes of a defect", "host": "wurtzite AlN", "formula": "AlN", "defect": "Ga on a site of Al paired with an interstitial N", "symbol": "Ga_Al–N_i", "charge": "+1", "space_group_of_the_host": "P6_3mc", "series": ["Local modes of an interstitial N paired with another defect, in wurtzite AlN", "Local modes of Ga_Al–N_i in wurtzite AlN, by charge", "Local modes of Ga_Al–N_i(+1) across hosts"], "method": "Every value is calculated by DFT, and not measured, in the plane-wave PAW program VASP 6.6.1, and is in the meta-GGA r²SCAN unless it's under another method's name. The cell has 72 sites, on the lattice of r²SCAN in our DFT code, with one mean-value k-point, a cutoff of 500 eV and the PAW files Al, Ga_d_GW and N_GW_new. Its charge has a uniform background, and its forces no correction for that. Each run began with a rough one in PBEsol, from neutral atoms, whose mismatch in charge can set off a BRMIX warning there. The form and spin that it starts from were the lowest at this charge in HSE06, in a search of many sites, shapes and spins in our DFT code, on an earlier build, in which this charge is stable for some Fermi levels. That leaves out states whose carrier spreads into the host's bands. Such a search misses a lower form in about 4% of cases. r²SCAN relaxed that start, and moved the light atom (N#1) by ±0.02 Å along three axes. The other force constants began as the perfect supercell's in r²SCAN, with guessed springs for new bonds. Those that a local mode needs were then calculated, by further moves along it, until at least 95% of it lay along calculated moves. That analysis is by our own code. To compare methods, the screened hybrid HSE06 and the GGAs PBEsol and RPBE were each set to relax the defect in that cell, and to move it there along the highest of those modes, up to three (only the highest of a degenerate set), allowing for a small change in their shape. All keep that one lattice. Each method's own would change its values. There is no dispersion term, spin–orbit coupling, temperature or zero-point expansion of the lattice.", "lab_check": "For modes of heavier atoms, r²SCAN passed a check against 45 measured lines in semiconductors, with none in an oxide. It found no mode for one. Its harmonic values of the rest were 2.0% off on average and 9% at worst, and its changes between defects in one host were 8% off, with the right sign in 269 of the 270 that were over 3%. HSE06 was about 2% off, and PBEsol and RPBE 3 to 4% too low. Over both H and heavier atoms, 45 isotope shifts were 4.6% off. Most of the measured lines were read in abstracts, reviews and tables, and no mode in a gap of the host's bands was among them.", "known_error": "In 95 defects in oxides, nitrides and other crystals with wide gaps, a cell of about twice this size changed local modes by 0.5% on average and 2.6% at most, but for one that relaxed otherwise. A 2×2×2 k-mesh changed those of about 120 defects by 0.2% on average and 3% at most. Harder PAW files at 950 eV changed 115 defects' modes by 0.5% on average and 7% at most. Moving every atom changed three defects' by at most 0.2%. A mode near a band's edge can count as local in one cell and not in another, and one can be missed if it's weakly localised, above all in a gap, or if it lies mostly on a displaced neighbour. Under 1,000 cm⁻¹ HSE06's values, which come from its forces, are now and then rough. ", "definitions": "A local mode here lies outside the perfect crystal's phonon bands (over 1% above their top, or in a gap and 2.5% clear of them), and has at least 30% of its kinetic energy on the light atoms and their neighbours. The defect's other atoms may have modes of their own, which are given apart, and only where they were calculated and lie over 2% above the bands. The point group is that of the atoms within about 3 Å of the defect, to 0.05 Å. Modes that it makes degenerate are given as one, at their mean, since the cell's shape and its k-points can split them, and can lower the point group too. Wavenumbers are harmonic unless they're called anharmonic, and are for each element's commonest isotope. Whether a mode shows in infrared absorption or Raman scattering isn't calculated. A light atom's force constants and own wavenumbers are with every other atom held, along its three principal axes, and aren't lines of a spectrum. Its quartiles are those of the wavenumbers among which its kinetic energy along that axis is shared once all atoms move. Inside the host's bands these are rough, since they rest mostly on the perfect crystal's force constants, and are no sharp lines. A small v is a vacancy.", "structure_in_r²SCAN": {"shape": "One Ga lies 0.31 Å from a 4-fold site of Al, with 4 N at 1.89 to 1.95 Å. One N lies 0.64 Å from a 4-fold site of N, with 1 N at 1.27 Å and 2 Al at 1.87 to 1.88 Å. Those two atoms are 2.65 Å apart. Of the host's other atoms, these have drawn apart: Al–N from 1.89 to 2.60 Å and N–Al from 1.89 to 2.61 Å.", "point_group": "Cs", "atoms_Å": {"N#1": "0.000 0.000 0.000", "N#2": "0.864 -0.494 0.789", "Al#3": "0.341 -0.193 -1.851", "Ga#4": "-1.420 0.816 1.057"}, "largest_force_left_eV/Å": 0.01}, "electrons_in_r²SCAN": {"net_spin_μB": 2, "moments_in_the_atoms'_spheres_μB": {"N#1": 0.64, "N#2": 0.6}, "least_gap_within_one_spin_at_the_k_point_eV": 2.79, "energies_of_other_net_spins_above_it_unrelaxed_eV": {"0 μB, with every electron paired (opposed spins weren't tried, and may lie lower)": 0.98, "4 μB": 5.75}}, "top_of_the_host's_phonon_bands_in_r²SCAN": "898 cm⁻¹, from the force constants of a perfect cell of 160 sites. Those lack the long-range field of the longest longitudinal optical waves, which may lie higher, or in a gap. Without that field a gap among the optical bands can also close, and a mode in it then isn't listed.", "local_modes": [{"r²SCAN_wavenumber_cm⁻¹": 1512, "degeneracy": 1, "lies": "68% above the host's phonon bands", "motion": "It mainly stretches N#2–N#1.", "shares_of_its_kinetic_energy": {"N#1": 0.51, "N#2": 0.49}, "moves_for_a_longest_of_1": {"N#1": "-0.67 0.38 -0.64", "N#2": "0.67 -0.38 0.60"}, "changes_of_bonds_with_those_moves": {"N#1–N#2": 1.97, "N#1–Al#3": -0.48, "N#1–Ga#4": -0.3}, "direction_of_N#1's_move": "50° from the c axis", "isotopes_in_r²SCAN": [{"change": "¹⁵N in place of ¹⁴N at N#1", "wavenumber_cm⁻¹": 1486, "shift_cm⁻¹": -25.9}, {"change": "¹⁵N in place of ¹⁴N at N#2", "wavenumber_cm⁻¹": 1488, "shift_cm⁻¹": -24.5}], "by_method_cm⁻¹": {"r²SCAN": 1512, "HSE06": 1590, "PBEsol": 1497, "RPBE": 1480}, "methods'_range_as_%_of_their_mean": 7.3}], "light_atoms_in_r²SCAN": [{"atom": "N#1", "neighbours_Å": {"N#2": 1.27, "Al#3": 1.892, "Ga#4": 1.95}, "principal_axes": [{"axis": "-0.66 0.38 -0.65", "force_constant_eV/Å²": 64.4, "own_wavenumber_cm⁻¹": 1118, "quartiles_cm⁻¹": [390, 1510, 1510]}, {"axis": "0.56 -0.33 -0.76", "force_constant_eV/Å²": 19.0, "own_wavenumber_cm⁻¹": 608, "quartiles_cm⁻¹": [540, 640, 690]}, {"axis": "0.50 0.87 0.00", "force_constant_eV/Å²": 3.42, "own_wavenumber_cm⁻¹": 258, "quartiles_cm⁻¹": [210, 230, 280]}]}], "bonds_by_method_Å": {"N#1–N#2": {"r²SCAN": 1.27, "HSE06": 1.259, "PBEsol": 1.273, "RPBE": 1.278}}, "host_crystal": {"primitive_cell_Å": ["3.1071 0.0000 0.0000", "-1.5536 2.6908 0.0000", "0.0000 0.0000 4.9789"], "supercell_matrices": {"72 sites": [[-3, -1, -1], [3, 1, -1], [0, -3, 1]]}}, "run_times": ["r²SCAN relaxation, force constants and local modes, in VASP, in the small cell (73 atoms): 1,111 s on 16 vCPUs (AMD EPYC).", "HSE06 relaxation and displacements, in VASP, in the small cell (73 atoms): 914 s on 32 vCPUs (AMD EPYC).", "PBEsol relaxation and displacements, in VASP, in the small cell (73 atoms): 239 s on 16 vCPUs (Intel Xeon).", "RPBE relaxation and displacements, in VASP, in the small cell (73 atoms): 240 s on 16 vCPUs (Intel Xeon).", "r²SCAN single point at another spin, in VASP, in the small cell, 2 runs (73 atoms): 92 s each on 16 vCPUs (AMD EPYC, Intel Xeon)."]}